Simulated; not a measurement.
{"material": "Im-3m Fe(100) on Fm-3m SrTe(100)", "family": "metals on semiconductors and insulators", "design": {"substrate": "SrTe", "film": "Fe", "fit": 1}, "method": "One abrupt interface between two stoichiometric slabs in vacuum, at 0 K, with the film strained to the substrate. Indices are on the axes of each space group's standard setting. Each crystal was relaxed beforehand in r²SCAN+rVV10 in VASP. The learned potential PET-MAD ranked its faces and endings, and with D3 chose the arrangement, and but for magnetic metals and some other magnets set the film's thinning and inner displacements and each slab's far face, which DFT holds as they are. r²SCAN+rVV10 in our DFT code (PAW, 480 eV, dipole correction) relaxed up to 6 Å on each side of the interface, and the same atoms of each slab alone, for up to three pairs of endings. The values are those of the pair with the highest work of separation less the cost of its two cuts, which is the potential's less what the bare slabs gain in DFT. Band edges are those of the unstrained bulk crystals in HSE06, plus any spin–orbit shift from r²SCAN in VASP, lined up by the atoms' potentials in each slab's middle, and followed to the interface along any field there.", "check_against_measurements": {"summary": "The barriers were compared with published measurements on 249 pairs, whatever face was measured and with a pair's two barriers related by its measured gap, and were 0.45 eV off for electrons and 0.53 for holes (root mean square), with the largest misses on wide gaps. Their differences between two substrates under one metal beat predicting none, though for electrons only narrowly without the gaps of over 5 eV, but those between two metals on one substrate didn't: they were 0.44 eV off against 0.38, though 70% of those measured at 0.2 eV or more had the right sign. The works were compared with those of 62 pairs, mostly from liquid drops on ceramics or glass and then raised by 28% (the median by which the solid metals' calculated surface energies exceed their liquids' measured surface tensions), and were 0.76 J/m² too high on average, most of all on nitrides, SiC and diamond, and their differences were worse than predicting none (1.04 against 0.54 J/m²). The dipole is unchecked. Where two metals' barriers were calculated to differ by 0.65 eV or more, the measured difference was typically a third of that, so a ranking of metals is the calculation's, and may not hold in real contacts. The 25 electron barriers that were calculated at 0.6 eV or less, with 1.5 eV or more for holes, were 0.5 eV too low on average. About a fifth of the library was added after this comparison: most of its magnets, ordered alloys and semimetals, every crystal of over 24 atoms, and those with Pr, Nd or a noble gas. Eleven electron barriers with those metals, seven of them Cr's, were then 0.77 eV off, or 0.43 without Cr on BN, which was 2.2 eV too low. Three more were stopped unfinished.", "properties": {"electron barrier": {"bar": "missed, with an error in a change of substrate of 0.63 eV, against a bar of 0.40 and 1.31 for predicting no change", "least_change_taken_as_resolved": "0.65 eV"}, "hole barrier": {"bar": "missed, with an error in a change of substrate of 0.80 eV, against a bar of 0.40 and 1.71 for predicting no change", "least_change_taken_as_resolved": "0.8 eV"}}, "failed": {"a barrier's change between two metals on one substrate": "an error of 0.44 eV, against a bar of 0.40 and 0.38 for predicting no change", "work of separation": "an error in a change of 1.04 J/m², against a bar of 0.45 and 0.54 for predicting no change"}}, "known_limit": "Against measurements of liquid metals on crystals with a gap, this method's works of separation did worse than predicting no change. They are those of ideal, clean faces, and can be many times the measured ones, above all on diamond, SiC and nitrides. Our DFT code often warns that a k-mesh, which is shifted off Γ, lacks the crystal's symmetry. For 107 bulk crystals with that warning, the HSE06 gaps were within 0.1 eV of VASP's. Its effect on the slabs is untested.", "warnings": ["Nothing tests how far the two crystals would react in time, or whether this interface could be grown. Other faces, endings or oxygen contents can give very different values."], "substrate": {"formula": "SrTe", "space_group": "Fm-3m", "lattice_lengths_A": [6.679, 6.679, 6.679], "face": "(100)", "cells_in_the_ending": 1, "outer_planes_before_relaxing": "SrTe, SrTe at 3.3 Å", "on_the_relaxed_bare_face": "each element's outermost atom lies at a depth of 0.0 Å for Te and 0.1 Å for Sr", "hse06_gap_eV": 2.2, "r2scan_rvv10_gap_without_spin_orbit_coupling_eV": 2.1, "spin_orbit_coupling_included": true, "bare_ionisation_energy_eV": 4.61, "bare_electron_affinity_eV": 2.42}, "film": {"formula": "Fe", "space_group": "Im-3m", "lattice_lengths_A": [2.855, 2.855, 2.855], "face": "(100)", "cells_in_the_ending": 1, "outer_planes_before_relaxing": "Fe, Fe at 1.4 Å, Fe at 2.9 Å", "note": "The lattice lengths are the unstrained crystal's, and the bare levels the strained film's.", "bare_work_function_eV": 3.83}, "fit": "5 cells of Fe(100) on 2 of SrTe(100), with [012] along [001], in 44.6 Å² and 69 atoms; the film is strained by +4.6% and +4.6% in the plane and −5.1% along its normal", "values": {"electron_barrier_eV": 0.38, "hole_barrier_eV": 1.81, "work_of_separation_J_per_m2": 0.92, "shortest_distance_across_A": 2.92, "interface_dipole_eV": 1.02}, "standard_errors": {}, "definitions": {"electron_barrier_eV": "The substrate's conduction edge less the Fermi level.", "hole_barrier_eV": "The Fermi level less the substrate's valence edge.", "work_of_separation_J_per_m2": "The energy to part the interface into two relaxed slabs, with the film still strained.", "shortest_distance_across_A": "The shortest distance between an atom of the substrate and one of the film.", "interface_dipole_eV": "How far joining raises the film's levels against the substrate's, from where a common vacuum level puts them."}, "search": ["the learned potential PET-MAD, with D3's dispersion, relaxed 32 placings, and has a work of separation of 1.17 J/m² for this one", "SrTe ends, before relaxing and in one cell of its face, in SrTe, SrTe at 3.3 Å", "the potential has no spin, and was given Cr in place of Fe", "in the search, ferromagnetic Fe kept its bulk's structure throughout"], "other_endings": [], "bonding": "shortest distance across 2.92 Å (Fe–Te, the film's atom first); contacts within 1.17 times their covalent radii and 0.7 Å of both atoms' shortest: Fe–Te 9.0 per nm² at 2.92–2.93 Å, Fe–Sr 13.4 per nm² at 2.96–3.79 Å", "structure": {"cell_A": [[4.723, 4.723, 0.0], [-4.723, 4.723, 0.0], [0.0, 0.0, 43.2]], "symbols": "Sr Te Sr Te Sr Te Sr Te Sr Te Sr Te Sr Te Sr Te Sr Te Sr Te Sr Te Sr Te Fe Fe Fe Fe Fe Fe Fe Fe Fe Fe Fe Fe Fe Fe Fe Fe Fe Fe Fe Fe Fe Fe Fe Fe Fe Fe Fe Fe Fe Fe Fe Fe Fe Fe Fe Fe Fe Fe Fe Fe Fe Fe Fe Fe Fe", "substrate_atoms": 24, "positions_from_the_learned_potential_A": [[-2.36, 7.09, 6.67], [-4.72, 4.73, 6.54], [-4.72, 4.73, 9.88], [2.36, 2.37, 9.93], [2.36, 2.36, 13.23], [-4.72, 4.72, 13.23], [0.0, 0.0, 16.57], [2.36, 2.36, 16.57], [2.36, 2.37, 19.91], [0.0, 0.0, 19.84], [-4.7, 4.73, 22.99], [2.36, 2.39, 23.46], [-2.36, 2.36, 6.67], [0.0, 4.73, 6.54], [0.01, 4.73, 9.88], [-2.36, 2.37, 9.93], [-2.36, 2.36, 13.23], [0.0, 4.72, 13.23], [0.0, 4.72, 16.57], [2.36, 7.08, 16.57], [-2.36, 2.36, 19.91], [-0.0, 4.73, 19.91], [-0.01, 4.73, 23.19], [-2.35, 2.36, 23.46], [4.71, 4.72, 36.66], [0.94, 7.56, 35.3], [4.71, 4.72, 33.95], [0.94, 7.56, 32.59], [4.71, 4.72, 31.24], [0.94, 7.56, 29.88], [4.71, 4.72, 28.53], [0.94, 7.56, 27.17], [4.71, 4.72, 25.82], [-1.9, 3.78, 36.66], [-0.95, 1.89, 35.3], [-1.9, 3.78, 33.95], [-0.95, 1.89, 32.59], [-1.9, 3.78, 31.24], [-0.95, 1.89, 29.88], [-1.9, 3.78, 28.53], [-0.95, 1.89, 27.17], [-1.9, 3.78, 25.82], [-0.95, 6.61, 36.66], [-0.01, 4.72, 35.3], [-0.95, 6.61, 33.95], [-0.01, 4.72, 32.59], [-0.95, 6.61, 31.24], [-0.01, 4.72, 29.88], [-0.95, 6.61, 28.53], [-0.01, 4.72, 27.17], [-0.95, 6.61, 25.82], [1.88, 5.67, 36.66], [2.83, 3.78, 35.3], [1.88, 5.67, 33.95], [2.83, 3.78, 32.59], [1.88, 5.67, 31.24], [2.83, 3.78, 29.88], [1.88, 5.67, 28.53], [2.83, 3.78, 27.17], [1.88, 5.67, 25.82], [0.94, 2.84, 36.66], [-2.84, 5.67, 35.3], [0.94, 2.84, 33.95], [-2.84, 5.67, 32.59], [0.94, 2.84, 31.24], [-2.84, 5.67, 29.88], [0.94, 2.84, 28.53], [-2.84, 5.67, 27.17], [0.94, 2.84, 25.82]], "relaxed_positions_A": [[-2.36, 7.09, 6.67], [-4.72, 4.73, 6.54], [-4.72, 4.73, 9.88], [2.36, 2.37, 9.93], [2.36, 2.36, 13.23], [-4.72, 4.72, 13.23], [0.0, 0.0, 16.57], [2.36, 2.36, 16.57], [2.36, 2.36, 19.91], [-0.0, 0.0, 19.89], [-4.72, 4.73, 23.19], [2.36, 2.37, 23.27], [-2.36, 2.36, 6.67], [0.0, 4.73, 6.54], [0.01, 4.73, 9.88], [-2.36, 2.37, 9.93], [-2.36, 2.36, 13.23], [0.0, 4.72, 13.23], [0.0, 4.72, 16.57], [2.36, 7.08, 16.57], [-2.36, 2.36, 19.91], [-0.0, 4.72, 19.91], [-0.0, 4.73, 23.22], [-2.36, 2.36, 23.27], [4.72, 4.72, 36.67], [0.94, 7.56, 35.32], [4.72, 4.72, 33.96], [0.94, 7.56, 32.61], [4.72, 4.72, 31.25], [0.94, 7.55, 29.91], [4.72, 4.72, 28.59], [0.92, 7.52, 27.19], [4.71, 4.72, 26.15], [-1.9, 3.78, 36.67], [-0.95, 1.89, 35.32], [-1.9, 3.78, 33.96], [-0.95, 1.89, 32.61], [-1.9, 3.78, 31.25], [-0.96, 1.9, 29.91], [-1.88, 3.78, 28.53], [-0.93, 1.92, 27.19], [-2.01, 3.67, 25.86], [-0.95, 6.61, 36.67], [-0.01, 4.72, 35.32], [-0.95, 6.61, 33.96], [-0.01, 4.72, 32.61], [-0.95, 6.61, 31.25], [-0.01, 4.72, 29.88], [-0.95, 6.59, 28.53], [-0.01, 4.72, 27.01], [-1.05, 6.73, 25.86], [1.88, 5.67, 36.67], [2.83, 3.78, 35.32], [1.88, 5.67, 33.96], [2.83, 3.78, 32.61], [1.88, 5.67, 31.25], [2.82, 3.78, 29.91], [1.86, 5.66, 28.53], [2.79, 3.8, 27.19], [2.0, 5.76, 25.86], [0.94, 2.83, 36.67], [-2.84, 5.67, 35.32], [0.94, 2.83, 33.96], [-2.84, 5.67, 32.61], [0.94, 2.83, 31.25], [-2.84, 5.67, 29.91], [0.93, 2.86, 28.53], [-2.81, 5.65, 27.19], [1.04, 2.72, 25.86]], "largest_force_eV_per_A": 0.068}, "run_times": ["structure search with the learned potential PET-MAD and D3 (69 atoms): 77 s on 16 vCPUs (AMD EPYC).", "r²SCAN+rVV10 potentials and edges of a bulk crystal in our DFT code (2 atoms): 7 s on 16 vCPUs (AMD EPYC).", "HSE06 band edges of a bulk crystal in our DFT code (2 atoms): 7 s on 16 vCPUs (AMD EPYC).", "r²SCAN+rVV10 relaxation of a slab in our DFT code, 3 runs (24 to 69 atoms): 34 to 3,866 s each on 16 vCPUs (Intel Xeon).", "r²SCAN+rVV10 single point of a slab in our DFT code (69 atoms): 660 s on 60 vCPUs (Intel Xeon).", "r²SCAN+rVV10 single point of a slab in our DFT code, 2 runs (24 to 45 atoms): 63 to 89 s each on 16 vCPUs (AMD EPYC, Intel Xeon).", "r²SCAN+rVV10 single point of a slab in our DFT code, with no result as it stopped with an error, 2 runs: 504 to 969 s each on 16 vCPUs (AMD EPYC, Intel Xeon)."]}